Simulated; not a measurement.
{"film": "amorphous Ga–Zn oxide (Ga:Zn = 1:1)", "defect": "one added Cl", "series": "Added Cl atoms in amorphous Ga–Zn oxide (Ga:Zn = 1:1), from site to site", "method": "Plane-wave PAW DFT in our DFT code, at the one k-point (¼, ¼, ¼) and at the film's own fixed lattice. r²SCAN found the structures, with the middle of a smooth cutoff at 330 eV in the searches and then at 540 eV. HSE06, DD-PBE0 and HISS are single points at those structures, at 510 eV. DD-PBE0 has 1/ε∞ = 0.306 of exact exchange, by the film's calculated ε∞, and HISS is a double range-separated hybrid. An even number of electrons was relaxed without spin, and then tested for a lower magnetic state in r²SCAN, but not in the hybrids. \"HSE06, relaxed\" is no single point, but has each structure converged again in HSE06. At each charge DFT relaxed starting structures about the site. Where a first round of those gave a form of the wanted sort, with an even number of electrons, a learned potential proposed more. The lowest form of that sort was taken, which needn't be the lowest in the cell. Where hops were searched, it then settled, step by step, into any lower minimum that it reaches with its charge kept, either over less than 0.2 eV or, if that minimum is no hop away, by a way no higher than its lowest hop. The film wasn't annealed about it. Only the ion Cl⁻ was searched, between the film's atoms or in the place of an O that it pushes out. The first starts lay within about 3.5 Å of the chosen O, and were followed wherever they relaxed to. A hop moves the defect by over 1.5 Å, or changes which anions are bonded to each other. It keeps its charge all the way, and in r²SCAN has a barrier back of at least 0.15 eV. Ways on which the charge leaves for a band weren't aimed at, and don't count. A move of under 2.5 Å counts only if the ion both loses a metal and gains one. Changing places with an O was hardly searched. A hop may only cross the void that it's in, and leaving that can take several times as much, so the lowest doesn't show how mobile it is. A hop's barrier is r²SCAN's highest saddle over the start, with no zero-point energy or correction for images. Where it has several, those within 0.1 eV of that one were tested too, and some lower ones, as where its prefactor is large. Its rate adds the waiting time over any of them that lengthens the wait by a quarter or more in some method. An untested one may still be the slowest. A rate is along that one way, and counts no time in any minimum but the start. A hop's end may fall further. A single hop may be undone, so these aren't the activation energies of diffusion. Climbing-image nudged elastic bands (NEBs) ran towards the likeliest neighbouring minima. A saddle was sought at each hump, and any that converged was relaxed down both sides, until saddles, or NEBs with no hump, joined the two ends, or a few rounds had run. The lowest hops found are given, with each sort of end in turn. Rates are from harmonic transition-state theory with quantum modes and no thermal expansion, times Skodje and Truhlar's tunnelling factor for a parabolic barrier. A prefactor is one saddle's rate divided by exp(−barrier/kT), so it includes the zero-point energy, which the barrier leaves out. Every method's rate has r²SCAN's prefactor, in which any other mode within 15 cm⁻¹ of zero counts as 15. The modes are the whole cell's, at the lower cutoff. Structures and charges are r²SCAN's. A way that was still unjoined after a few rounds of NEBs was dropped, unless those put it under every joined hop, in which case more were run. In, Ga and Zn count as bonded to O, F or N within 2.65, 2.35 and 2.5 Å, and to Cl within 0.35 more. Two anions are bonded within 2.1 Å, or 2.3 with Cl. A metal's count of O leaves out an added O₂. Its bond to O is broken or made if it passes that length by 0.15 Å on both sides.", "film's_making": "The film is modelled by 8 cubic, periodic and stoichiometric cells of 162 atoms, with no surface and no hydrogen of their own. A learned potential cooled each from a melt, at 10 K/ps from 1,900 to 700 K, at no pressure. r²SCAN relaxed the cells to zero pressure, though a cube keeps a shear stress of about 1 GPa, and aged them: it put a vacancy (neutral, and +2) or a proton at each O, or a hydride beside each metal atom, relaxed, undid that and relaxed again, and kept any form that was over 0.04 eV lower with no O–O or metal–metal bond. A wider search can still find lower ones. A sputtered or ALD film isn't made so, and its structure may differ.", "known_errors": "At 14 sites of seven such defects in two compositions, r²SCAN's search was repeated with about twice the starts and paths. Two, of F and Cl in an O's place, found lower starts and hadn't ended. Of the others' 14 lowest barriers, eight stayed within 0.05 eV, and six fell, by 3 to 23%, so a lower hop is often missed. Converged again in cells four times as large, in r²SCAN at the lower cutoff, 13 barriers moved by 0.06 eV (root mean square; 4% of their mean), and one of them by about 20%. Another, which moves 26 atoms, didn't converge there. At the same structures, 94 r²SCAN barriers, none of them O₂'s, differed in VASP by 0.05 eV (root mean square; 4% of their mean), and the oxide ion's by 9%. Against the RPA at the same structures, 131 barriers of F, Cl, N₂ and the oxide ion differed by 8% in r²SCAN, 4% in HSE06, 5% in DD-PBE0 and 14% in HISS (root mean squares, over their mean of 1.3 eV). These defects' prefactors weren't tested, and nor was the harmonic approximation.", "lab_check": "We know of no measured barrier or rate that is surely this defect's, so these values are unchecked.", "cell": {"atoms": "Ga36 Zn36 O90", "side_Å": 12.61, "film's_density_g/cm³": 5.17}, "site": "cell 1, site 138, an O that was chosen at random, apart from its cell's others", "charges": [{"charge": "−1", "start": {"it_is": "a chloride ion", "its_anions": [{"atom": "Cl", "its_metals_(and_how_many_O_each_has)": "Zn at 2.50 Å (3 O), Zn at 2.54 Å (5 O), Zn at 2.54 Å (3 O), Zn at 2.66 Å (3 O)", "Bader_charge_e": -0.67}]}, "search": "42 relaxations at neighbouring places, 66 NEBs and 51 saddles, some of which may be the same", "hops": [{"hop": "Cl moves to another place", "its_move_Å": 1.74, "its_metals": {"kept": "Zn2", "lost": "Zn2", "gained": "Ga"}, "saddles_on_the_way": 6, "at_the_highest": "a rearrangement on the way", "film's_change": {"furthest_move": "O by 2.55 Å", "move_over_0.5_Å": "12 O, 1 Cl, 7 Zn and 2 Ga", "bonds_broken": "5 Ga–O and 12 Zn–O", "bonds_made": "2 Ga–O and 11 Zn–O"}, "saddle": {"its_unstable_mode_moves_most": "O", "its_anions": [{"atom": "Cl", "its_metals_(and_how_many_O_each_has)": "Zn at 2.37 Å (3 O), Ga at 2.38 Å (3 O), Zn at 2.53 Å (3 O), Zn at 2.83 Å (5 O)", "Bader_charge_e": -0.64}], "moving_O's_metals": "Ga at 1.82 Å (4 O), Zn at 1.99 Å (4 O)", "atoms_within_3.5_Å_of_the_moving_O_xyz": "O 0.00 0.00 0.00; Ga -1.31 -1.19 0.42; Zn -0.82 1.37 -1.18; Ga -0.23 0.64 2.34; Ga 1.41 -0.38 -2.00; O -2.05 0.24 1.75; O 0.42 0.97 -2.62; O 0.99 -0.72 2.72; O 2.88 -0.15 -0.97; O 0.32 2.34 1.95; O -0.71 -2.60 1.48; O -2.32 -1.93 -0.85; Cl 1.16 -2.65 -1.31; O -2.71 0.98 -1.36; O -0.24 3.18 -1.08", "imaginary_wavenumber_cm⁻¹": 148}, "end": {"it_is": "a chloride ion", "its_anions": [{"atom": "Cl", "its_metals_(and_how_many_O_each_has)": "Ga at 2.35 Å (3 O), Zn at 2.37 Å (3 O), Zn at 2.58 Å (3 O)", "Bader_charge_e": -0.64}]}, "end_over_the_start_eV": {"r²SCAN": 1.03, "HSE06": 0.98, "DD-PBE0": 0.92, "HISS": 0.72, "HSE06, relaxed": 0.98}, "barrier_eV": {"r²SCAN": 1.23, "HSE06": 1.21, "DD-PBE0": 1.16, "HISS": 1.02, "HSE06, relaxed": 1.21}, "barrier's_range_across_methods": {"eV": 0.21, "percent_of_their_mean": 18}, "zero-point_change_eV": 0.05, "other_saddles_that_slow_it": [{"over_r²SCAN's_highest_eV": {"r²SCAN": -0.29, "HSE06": -0.27, "DD-PBE0": -0.25, "HISS": -0.11}, "imaginary_wavenumber_cm⁻¹": 146, "zero-point_change_eV": 0.01, "prefactor_THz": {"100 °C": 2.0, "250 °C": 2.2, "400 °C": 2.3}}], "rates": {"100 °C": {"prefactor_THz": 33.0, "log10_of_the_rate_per_second": {"r²SCAN": -3.1, "HSE06": -2.8, "DD-PBE0": -2.2, "HISS": -0.5, "HSE06, relaxed": -2.8}, "range_in_decades": 2.6}, "250 °C": {"prefactor_THz": 49.0, "log10_of_the_rate_per_second": {"r²SCAN": 1.8, "HSE06": 2.0, "DD-PBE0": 2.4, "HISS": 3.4, "HSE06, relaxed": 2.0}, "range_in_decades": 1.5}, "400 °C": {"prefactor_THz": 59.0, "log10_of_the_rate_per_second": {"r²SCAN": 4.5, "HSE06": 4.6, "DD-PBE0": 4.9, "HISS": 5.4, "HSE06, relaxed": 4.6}, "range_in_decades": 0.9}}, "notes": ["Its rates count the other saddle given too, while the barrier and the prefactor beside them are those of r²SCAN's highest alone. A height over it is from single points at both saddles, as the search left them, with spin tested only at a narrow gap. Relaxed HSE06 takes HSE06's.", "Much of the cell rearranges on the way, so its barrier and prefactor may depend strongly on the cell's size."]}, {"hop": "Cl moves to another place", "its_move_Å": 2.32, "its_metals": {"kept": "Zn3", "lost": "Zn", "gained": "Zn"}, "saddles_on_the_way": 3, "film's_change": {"furthest_move": "Cl by 2.32 Å", "move_over_0.5_Å": "1 Cl, 14 O, 10 Zn and 1 Ga", "bonds_broken": "2 Ga–O and 13 Zn–O", "bonds_made": "11 Zn–O"}, "saddle": {"its_unstable_mode_moves_most": "Cl", "its_anions": [{"atom": "Cl", "its_metals_(and_how_many_O_each_has)": "Zn at 2.22 Å (3 O), Zn at 2.30 Å (3 O), Zn at 2.42 Å (3 O)", "Bader_charge_e": -0.62}], "atoms_within_3.5_Å_of_the_moving_Cl_xyz": "Cl 0.00 0.00 0.00; Zn 1.10 1.81 -0.68; Zn 1.54 -1.66 -0.42; Zn -1.63 0.11 1.79; O -1.64 -1.79 1.35; O -2.17 1.57 -0.95; O 1.70 0.82 -2.36; O 2.88 -0.97 0.76; Zn 2.20 -0.37 2.40; O -0.87 1.46 2.85; O 1.07 -3.12 0.78; Ga -0.22 -2.68 2.08; O 0.03 3.34 -0.88", "imaginary_wavenumber_cm⁻¹": 50}, "end": {"it_is": "a chloride ion", "its_anions": [{"atom": "Cl", "its_metals_(and_how_many_O_each_has)": "Zn at 2.26 Å (3 O), Zn at 2.40 Å (3 O), Zn at 2.43 Å (3 O), Zn at 2.46 Å (3 O)", "Bader_charge_e": -0.62}]}, "end_over_the_start_eV": {"r²SCAN": 1.29, "HSE06": 1.16, "DD-PBE0": 1.0, "HISS": 0.68, "HSE06, relaxed": 1.16}, "barrier_eV": {"r²SCAN": 1.5, "HSE06": 1.38, "DD-PBE0": 1.22, "HISS": 0.89, "HSE06, relaxed": 1.37}, "barrier's_range_across_methods": {"eV": 0.61, "percent_of_their_mean": 48}, "zero-point_change_eV": 0.19, "rates": {"100 °C": {"prefactor_THz": 0.017, "log10_of_the_rate_per_second": {"r²SCAN": -10.1, "HSE06": -8.4, "DD-PBE0": -6.2, "HISS": -1.9, "HSE06, relaxed": -8.3}, "range_in_decades": 8.2}, "250 °C": {"prefactor_THz": 0.047, "log10_of_the_rate_per_second": {"r²SCAN": -3.8, "HSE06": -2.6, "DD-PBE0": -1.1, "HISS": 2.1, "HSE06, relaxed": -2.6}, "range_in_decades": 5.9}, "400 °C": {"prefactor_THz": 0.073, "log10_of_the_rate_per_second": {"r²SCAN": -0.4, "HSE06": 0.6, "DD-PBE0": 1.8, "HISS": 4.2, "HSE06, relaxed": 0.6}, "range_in_decades": 4.6}}, "notes": ["Much of the cell rearranges on the way, so its barrier and prefactor may depend strongly on the cell's size."]}], "barriers_of_the_other_hops_that_were_found,_in_r²SCAN_at_the_lower_cutoff_eV": [2.02, 2.13, 2.27, 2.63, 3.0]}], "note_on_the_runs": "A run of rough relaxations has up to four, with the time of all and the steps of the longest.", "run_times": ["rough r²SCAN relaxations of a search, in our DFT code, 11 runs (163 atoms): 383 to 1,830 s each on 4 vCPUs (AMD EPYC, Intel Xeon).", "rough r²SCAN bands, with their saddles and descents, in our DFT code, 66 runs (163 atoms): 147 to 5,616 s each on 4 vCPUs (AMD EPYC, Intel Xeon).", "r²SCAN saddle search and single point, in our DFT code, 2 runs (163 atoms): 702 to 737 s each on 8 vCPUs (Intel Xeon).", "single points in HSE06, DD-PBE0, HISS, with the search for lower states, in our DFT code, 4 runs (163 atoms): 37 to 78 s each on one H100.", "HSE06 saddle search and single point, in our DFT code, 2 runs (163 atoms): 36 to 38 s each on one H100.", "r²SCAN relaxation and single point, in our DFT code, 2 runs (163 atoms): 401 to 573 s each on 8 vCPUs (Intel Xeon).", "HSE06 relaxation and single point, in our DFT code, 2 runs (163 atoms): 21 to 24 s each on one H100.", "the whole cell's rough r²SCAN force constants, by finite differences, in our DFT code, 7 runs (163 atoms): 144 to 220 s each on one H100.", "single points in r²SCAN, HSE06, DD-PBE0, HISS, with the search for lower states, in our DFT code, 6 runs (163 atoms): 38 to 42 s each on one H100."]}